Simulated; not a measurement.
{"series": "Diffusion of the host's own atoms along the Σ13 (31-40)[0001] symmetric tilt boundary of metals", "what_changes": "the host", "about": "These values are gathered from the members' own records, and the series may have further members that aren't given here. A pair of members is compared in the methods that have both. The methods disagree on it if two put it in opposite orders, each by more than any stated margin, and it's otherwise too close to tell if one is within that margin. Signs are counted likewise. A percentage is null where the mean size is within the margin. Agreement between methods doesn't show that they're right.", "quantities": [{"quantity": "activation energy in the easiest direction, in eV", "methods_and_checks": [{"for": ["Co (hcp)"], "about": "Each activation energy counts from the lowest state in its own cell, so a boundary that binds the mover can have a higher one than the crystal and still carry more. H, B, C, N and O were made to travel only as interstitials. This sort missed its lab check, of activation energies in metals. Differences between guests in one metal were off by 0.41 eV, or 148% of their measured size. Differences between metals' self-diffusion were off by 0.50 eV, or 54% of their measured size. Most guests' measurements are of the triple product, which includes segregation, and were compared with the route's top over the guest in the perfect crystal. The median of three of our higher-energy boundaries stood for a polycrystal. Each was taken in its easiest direction, though a real polycrystal needs the harder ones too."}, {"for": ["Ru (hcp)"], "about": "r²SCAN forms and saddles in the DFT code, from a learned potential's search, with the other methods as single points on those structures, scaled to their own lattices. They're at 0 K, with one defect in a small periodic cell. Each activation energy counts from the lowest state in its own cell, so a boundary that binds the mover can have a higher one than the crystal and still carry more. H, B, C, N and O were made to travel only as interstitials. This sort missed its lab check, of activation energies in metals. Differences between guests in one metal were off by 0.41 eV, or 148% of their measured size. Differences between metals' self-diffusion were off by 0.50 eV, or 54% of their measured size. Most guests' measurements are of the triple product, which includes segregation, and were compared with the route's top over the guest in the perfect crystal. The median of three of our higher-energy boundaries stood for a polycrystal. Each was taken in its easiest direction, though a real polycrystal needs the harder ones too."}], "members": [{"member": "Co (hcp)"}, {"member": "Ru (hcp)", "r²SCAN": 2.51, "PBEsol": 2.68, "RPBE": 2.36}]}, {"quantity": "activation energy in the easiest direction less the perfect crystal's, in eV", "methods_and_checks": [{"for": ["Co (hcp)"], "about": "Each activation energy counts from the lowest state in its own cell, so a boundary that binds the mover can have a higher one than the crystal and still carry more. H, B, C, N and O were made to travel only as interstitials. This sort missed its lab check, of activation energies in metals. Differences between guests in one metal were off by 0.41 eV, or 148% of their measured size. Differences between metals' self-diffusion were off by 0.50 eV, or 54% of their measured size. Most guests' measurements are of the triple product, which includes segregation, and were compared with the route's top over the guest in the perfect crystal. The median of three of our higher-energy boundaries stood for a polycrystal. Each was taken in its easiest direction, though a real polycrystal needs the harder ones too."}, {"for": ["Ru (hcp)"], "about": "r²SCAN forms and saddles in the DFT code, from a learned potential's search, with the other methods as single points on those structures, scaled to their own lattices. They're at 0 K, with one defect in a small periodic cell. Each activation energy counts from the lowest state in its own cell, so a boundary that binds the mover can have a higher one than the crystal and still carry more. H, B, C, N and O were made to travel only as interstitials. This sort missed its lab check, of activation energies in metals. Differences between guests in one metal were off by 0.41 eV, or 148% of their measured size. Differences between metals' self-diffusion were off by 0.50 eV, or 54% of their measured size. Most guests' measurements are of the triple product, which includes segregation, and were compared with the route's top over the guest in the perfect crystal. The median of three of our higher-energy boundaries stood for a polycrystal. Each was taken in its easiest direction, though a real polycrystal needs the harder ones too."}], "members": [{"member": "Co (hcp)"}, {"member": "Ru (hcp)", "r²SCAN": -2.76, "PBEsol": -2.89, "RPBE": -2.55}]}]}